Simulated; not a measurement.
{"material": "P4/mmm MnPt(001) on Cmcm AgCuS(010)", "family": "metals on semiconductors and insulators", "design": {"substrate": "AgCuS", "film": "MnPt", "fit": 1}, "method": "One abrupt interface between two stoichiometric slabs in vacuum, at 0 K, with the film strained to the substrate. Indices are on the axes of each space group's standard setting. Each crystal was relaxed beforehand in r²SCAN+rVV10 in VASP. The learned potential PET-MAD ranked its faces and endings, and with D3 chose the arrangement, and but for magnetic metals and some other magnets set the film's thinning and inner displacements and each slab's far face, which DFT holds as they are. r²SCAN+rVV10 in our DFT code (PAW, 480 eV, dipole correction) relaxed up to 6 Å on each side of the interface, and the same atoms of each slab alone, for up to three pairs of endings. The values are those of the pair with the highest work of separation less the cost of its two cuts, which is the potential's less what the bare slabs gain in DFT. The potential has no spin, so for each of a magnet's other endings its best pair was relaxed in the same way, however far behind it ranked there. They're ranked against single points of the first search's leading pair on that build, whose relaxed bare substrate they use where they share it. In that ranking the cuts' costs are from the bare slabs' DFT energies. Any lead of under 0.4 J/m² then counts as a tie, as does one against a further pair that rests on the cost of a slab whose two faces are unlike. Band edges are those of the unstrained bulk crystals in HSE06, plus any spin–orbit shift, lined up by the atoms' potentials in each slab's middle, and followed to the interface along any field there. The spin–orbit shifts of AgCuS are from r²SCAN in VASP.", "check_against_measurements": {"summary": "The barriers were compared with published measurements on 249 pairs, whatever face was measured and with a pair's two barriers related by its measured gap, and were 0.45 eV off for electrons and 0.53 for holes (root mean square), with the largest misses on wide gaps. Their differences between two substrates under one metal beat predicting none, though for electrons only narrowly without the gaps of over 5 eV, but those between two metals on one substrate didn't: they were 0.44 eV off against 0.38, though 70% of those measured at 0.2 eV or more had the right sign. The works were compared with those of 62 pairs, mostly from liquid drops on ceramics or glass and then raised by 28% (the median by which the solid metals' calculated surface energies exceed their liquids' measured surface tensions), and were 0.76 J/m² too high on average, most of all on nitrides, SiC and diamond, and their differences were worse than predicting none (1.04 against 0.54 J/m²). The dipole is unchecked. Where two metals' barriers were calculated to differ by 0.65 eV or more, the measured difference was typically a third of that, so a ranking of metals is the calculation's, and may not hold in real contacts. The 25 electron barriers that were calculated at 0.6 eV or less, with 1.5 eV or more for holes, were 0.5 eV too low on average. About a fifth of the library was added after this comparison: most of its magnets, ordered alloys and semimetals, every crystal of over 24 atoms, and those with Pr, Nd or a noble gas. Eleven electron barriers with those metals, seven of them Cr's, were then 0.77 eV off, or 0.43 without Cr on BN, which was 2.2 eV too low. Three more were stopped unfinished.", "properties": {"electron barrier": {"bar": "missed, with an error in a change of substrate of 0.63 eV, against a bar of 0.40 and 1.31 for predicting no change", "least_change_taken_as_resolved": "0.65 eV"}, "hole barrier": {"bar": "missed, with an error in a change of substrate of 0.80 eV, against a bar of 0.40 and 1.71 for predicting no change", "least_change_taken_as_resolved": "0.8 eV"}}, "failed": {"a barrier's change between two metals on one substrate": "an error of 0.44 eV, against a bar of 0.40 and 0.38 for predicting no change", "work of separation": "an error in a change of 1.04 J/m², against a bar of 0.45 and 0.54 for predicting no change"}}, "known_limit": "Against measurements of liquid metals on crystals with a gap, this method's works of separation did worse than predicting no change. They are those of ideal, clean faces, and can be many times the measured ones, above all on diamond, SiC and nitrides.", "warnings": ["r²SCAN often makes a magnetic metal's moments too large, as it may MnPt's.", "Nothing tests how far the two crystals would react in time, or whether this interface could be grown. Other faces, endings or oxygen contents can give very different values."], "caution": "Some of these results are doubtful; see the notes after them.", "substrate": {"formula": "AgCuS", "space_group": "Cmcm", "lattice_lengths_A": [3.934, 6.718, 8.112], "face": "(010)", "cells_in_the_ending": 1, "outer_planes_before_relaxing": "S, Ag₂Cu at 1.3 Å, Cu at 1.6 Å, S at 2.7 Å", "on_the_relaxed_bare_face": "each element's outermost atom lies at a depth of 0.0 Å for S, 1.0 Å for Cu and 1.4 Å for Ag", "hse06_gap_eV": 1.13, "r2scan_rvv10_gap_without_spin_orbit_coupling_eV": 0.47, "spin_orbit_coupling_included": true, "bare_ionisation_energy_eV": 5.71, "bare_electron_affinity_eV": 4.58}, "film": {"formula": "MnPt", "space_group": "P4/mmm", "lattice_lengths_A": [2.826, 2.826, 3.649], "face": "(001)", "cells_in_the_ending": 1, "outer_planes_before_relaxing": "Mn₂, Pt₂ at 1.8 Å", "on_the_relaxed_bare_face": "each element's outermost atom lies at a depth of 0.0 Å for Mn and 1.8 Å for Pt", "note": "The lattice lengths are the unstrained crystal's, and the bare levels the strained film's.", "bare_work_function_eV": 4.48}, "fit": "2 cells of MnPt(001) on 1 of AgCuS(010), with [110] along [100], in 31.9 Å² and 74 atoms; the film is strained by +1.5% and −1.6% in the plane and +0.0% along its normal", "values": {"electron_barrier_eV": 0.38, "hole_barrier_eV": 0.75, "work_of_separation_J_per_m2": 2.24, "shortest_distance_across_A": 2.42, "interface_dipole_eV": -0.47}, "standard_errors": {"work_of_separation_J_per_m2": 0.1, "electron_barrier_eV": 0.02, "hole_barrier_eV": 0.02, "interface_dipole_eV": 0.32, "shortest_distance_across_A": 0.02}, "definitions": {"electron_barrier_eV": "The substrate's conduction edge less the Fermi level.", "hole_barrier_eV": "The Fermi level less the substrate's valence edge.", "work_of_separation_J_per_m2": "The energy to part the interface into two relaxed slabs, with the film still strained.", "shortest_distance_across_A": "The shortest distance between an atom of the substrate and one of the film.", "interface_dipole_eV": "How far joining raises the film's levels against the substrate's, from where a common vacuum level puts them.", "standard_errors": "Rough allowances for tied endings, a field in a slab, charge in r²SCAN's bands or a semimetal's gap on the k-mesh. They aren't statistical, and leave out the method's own error."}, "search": ["the learned potential PET-MAD, with D3's dispersion, relaxed 32 placings of 2 pairs of endings, and has a work of separation of 4.26 J/m² for this one", "AgCuS ends, before relaxing and in one cell of its face, in S, Ag₂Cu at 1.3 Å, Cu at 1.6 Å, S at 2.7 Å", "MnPt ends, before relaxing and in one cell of its face, in Mn₂, Pt₂ at 1.8 Å", "the potential has no spin, and was given V in place of Mn", "in the search, magnetic MnPt kept its bulk's structure throughout"], "other_endings": ["in the same functional, on the later build, with MnPt ending in Pt₂, Mn₂ at 1.8 Å, which ranks 0.04 J/m² behind: electron barrier 0.42 eV, hole barrier 0.71 eV, dipole +0.16 eV and work of separation 2.04 J/m², with a bare work function of 5.16 eV for MnPt and Pt–S nearest across (its joined cell's furthest atom, of Ag, moved 2.70 Å; less sure, for a rearranged joined cell and the start of a reaction or of mixing)"], "bonding": "shortest distance across 2.42 Å (Mn–S, the film's atom first); contacts within 1.17 times their covalent radii and 0.7 Å of both atoms' shortest: Mn–S 12.5 per nm² at 2.42–2.58 Å, Mn–Cu 25.1 per nm² at 2.59–2.88 Å, Mn–Ag 12.5 per nm² at 2.78–2.86 Å", "magnetism": ["bulk MnPt is antiferromagnetic, with 4.0 µB on Mn, which came lowest from 6 collinear starts in VASP's r²SCAN before it was relaxed, by 72 meV for each magnetic atom; longer and non-collinear orders weren't tried, and the real crystal's may differ", "in our DFT code's spheres, which differ from VASP's, its magnetic atoms nearest the interface have 3.8 to 4.0 µB on Mn, against 4.2 µB on Mn at the bare face; inside the slab they have 4.0 µB on Mn", "MnPt's cells are counted as magnetic ones, and its slab's moments needn't cancel", "with spins started as in the bulk, the joined cell has −0.2 µB, and its parts 0.0"], "moments_of_the_structures_atoms_bohr_magnetons": [-0.0, -0.0, -0.0, 0.0, 0.0, -0.0, -0.0, -0.0, -0.0, -0.0, -0.0, -0.0, -0.0, 0.0, -0.0, -0.0, -0.0, -0.0, -0.0, 0.0, -0.0, -0.0, -0.0, -0.0, 0.0, 0.0, -0.0, 0.0, -0.0, -0.0, -0.0, 0.0, 0.0, -0.0, -0.0, -0.0, 0.0, 0.01, 0.0, 0.0, -0.01, -0.01, 0.02, -0.01, 4.01, -4.01, 0.02, -0.02, 4.03, -4.03, 0.02, -0.02, 4.01, -4.02, 0.02, -0.02, 3.83, -3.83, 0.02, -0.01, 4.01, -4.01, 0.02, -0.02, 4.02, -4.03, 0.01, -0.02, 4.01, -4.03, 0.0, -0.03, 3.93, -4.0], "structure": {"cell_A": [[3.934, 0.0, 0.0], [0.0, 8.112, 0.0], [0.0, 0.0, 50.4]], "symbols": "S Cu Ag Ag Cu S S Cu Ag Ag Cu S S Cu Ag Ag Cu S S Cu Ag Ag Cu S S Cu Ag Ag Cu S S Cu Ag Ag Cu S S Cu Ag Ag Cu S Pt Pt Mn Mn Pt Pt Mn Mn Pt Pt Mn Mn Pt Pt Mn Mn Pt Pt Mn Mn Pt Pt Mn Mn Pt Pt Mn Mn Pt Pt Mn Mn", "substrate_atoms": 42, "positions_from_the_learned_potential_A": [[0.01, 6.08, 6.92], [1.98, 6.08, 7.98], [0.01, 4.11, 8.34], [0.01, 8.04, 8.34], [1.97, 2.01, 8.87], [0.0, 2.03, 9.63], [1.97, 6.08, 10.32], [0.01, 6.08, 11.4], [1.97, 4.08, 11.72], [1.97, 8.08, 11.74], [3.93, 2.02, 11.95], [1.97, 2.03, 13.04], [3.93, 6.08, 13.68], [1.97, 6.08, 14.76], [0.0, 4.06, 15.04], [0.0, 0.0, 15.04], [1.97, 2.03, 15.32], [0.0, 2.03, 16.4], [1.97, 6.08, 17.04], [0.0, 6.08, 18.12], [1.97, 4.06, 18.4], [1.97, 0.0, 18.4], [0.0, 2.03, 18.68], [1.97, 2.03, 19.76], [0.0, 6.08, 20.4], [1.97, 6.08, 21.48], [0.0, 4.06, 21.76], [0.0, 0.0, 21.76], [1.97, 2.03, 22.03], [0.0, 2.03, 23.12], [1.97, 6.08, 23.76], [0.02, 6.16, 24.77], [2.36, 3.81, 24.57], [1.85, 7.94, 25.66], [0.14, 1.91, 25.42], [2.11, 2.11, 26.61], [3.59, 6.5, 27.02], [2.39, 6.26, 28.95], [0.62, 4.24, 26.74], [0.49, 0.06, 28.73], [2.43, 1.88, 28.9], [0.46, 4.02, 29.36], [0.46, 4.07, 43.48], [2.43, 2.05, 43.48], [2.43, 4.07, 41.66], [0.46, 2.05, 41.66], [0.46, 4.07, 39.83], [2.43, 2.05, 39.83], [2.43, 4.07, 38.01], [0.46, 2.05, 38.01], [0.46, 4.07, 36.18], [2.43, 2.05, 36.18], [2.43, 4.07, 34.36], [0.46, 2.05, 34.36], [0.46, 4.07, 32.53], [2.43, 2.05, 32.53], [2.43, 4.07, 30.71], [0.46, 2.05, 30.71], [0.46, 0.02, 43.48], [2.43, 6.1, 43.48], [2.43, 0.02, 41.66], [0.46, 6.1, 41.66], [0.46, 0.02, 39.83], [2.43, 6.1, 39.83], [2.43, 0.02, 38.01], [0.46, 6.1, 38.01], [0.46, 0.02, 36.18], [2.43, 6.1, 36.18], [2.43, 0.02, 34.36], [0.46, 6.1, 34.36], [0.46, 0.02, 32.53], [2.43, 6.1, 32.53], [2.43, 0.02, 30.71], [0.46, 6.1, 30.71]], "relaxed_positions_A": [[0.01, 6.08, 6.92], [1.98, 6.08, 7.98], [0.01, 4.11, 8.34], [0.01, 8.04, 8.34], [1.97, 2.01, 8.87], [0.0, 2.03, 9.63], [1.97, 6.08, 10.32], [0.01, 6.08, 11.4], [1.97, 4.08, 11.72], [1.97, 8.08, 11.74], [3.93, 2.02, 11.95], [1.97, 2.03, 13.04], [3.93, 6.08, 13.68], [1.97, 6.08, 14.76], [0.0, 4.06, 15.04], [0.0, 0.0, 15.04], [1.97, 2.03, 15.32], [0.0, 2.03, 16.4], [1.97, 6.08, 17.04], [0.0, 6.08, 18.12], [1.97, 4.06, 18.4], [1.97, 0.0, 18.4], [0.0, 2.03, 18.68], [1.97, 2.03, 19.76], [0.0, 6.08, 20.4], [1.97, 6.08, 21.48], [0.0, 4.06, 21.76], [0.0, 0.0, 21.76], [1.97, 2.03, 22.03], [0.0, 2.03, 23.12], [1.97, 6.08, 23.76], [0.02, 6.12, 24.8], [2.34, 3.82, 24.58], [1.83, 7.91, 25.67], [0.17, 1.92, 25.42], [2.13, 2.11, 26.56], [3.54, 6.52, 27.02], [2.4, 6.27, 28.96], [0.61, 4.27, 26.71], [0.5, 0.05, 28.74], [2.43, 1.87, 28.86], [0.47, 3.96, 29.28], [0.46, 4.07, 43.51], [2.43, 2.04, 43.51], [2.43, 4.07, 41.69], [0.46, 2.04, 41.69], [0.46, 4.07, 39.86], [2.43, 2.04, 39.86], [2.43, 4.07, 38.04], [0.46, 2.04, 38.04], [0.46, 4.07, 36.21], [2.43, 2.04, 36.21], [2.43, 4.07, 34.4], [0.46, 2.04, 34.4], [0.46, 4.06, 32.6], [2.43, 2.05, 32.53], [2.43, 4.08, 30.71], [0.46, 2.01, 30.71], [0.46, 0.02, 43.51], [2.43, 6.1, 43.51], [2.43, 0.02, 41.69], [0.46, 6.1, 41.69], [0.46, 0.02, 39.86], [2.43, 6.1, 39.86], [2.43, 0.02, 38.04], [0.46, 6.1, 38.04], [0.46, 0.02, 36.21], [2.43, 6.1, 36.21], [2.43, 0.01, 34.39], [0.46, 6.11, 34.39], [0.46, 0.02, 32.55], [2.43, 6.09, 32.52], [2.43, 0.04, 30.75], [0.47, 6.1, 30.73]], "largest_force_eV_per_A": 0.076}, "notes_on_the_results": {"warnings": ["The joined cell has rearranged, moving an atom of S in AgCuS by 2.1 Å, and another search could end elsewhere.", "The crystals have begun to react or mix, and the values include that. These atoms have lost at least half of their shortest bonds to their own crystal, and are bonded to the other: 1 Cu of AgCuS (from S to Mn) and 1 Ag of AgCuS (from S to Mn).", "Another arrangement ties with the reported one, so its values could have come first."]}, "run_times": ["structure search with the learned potential PET-MAD and D3 (74 atoms): 245 s on 16 vCPUs (AMD EPYC).", "r²SCAN+rVV10 potentials and edges of a bulk crystal in our DFT code (6 atoms): 9 s on 16 vCPUs (AMD EPYC).", "HSE06 band edges of a bulk crystal in our DFT code (6 atoms): 13 s on 16 vCPUs (AMD EPYC).", "r²SCAN+rVV10 relaxation of a slab in our DFT code, 3 runs (32 to 74 atoms): 55 to 450 s each on 16 vCPUs (Intel Xeon).", "r²SCAN+rVV10 single point of a slab in our DFT code, 3 runs (32 to 74 atoms): 64 to 575 s each on 16 vCPUs (Intel Xeon).", "r²SCAN+rVV10 single point of a slab, with spin, in our DFT code, 2 runs (74 atoms): 455 to 490 s each on 32 vCPUs (Intel Xeon).", "r²SCAN+rVV10 single point of a slab in our DFT code (42 atoms): 100 s on 8 vCPUs (AMD EPYC).", "r²SCAN+rVV10 single point of a slab, with spin, in our DFT code, 2 runs (32 atoms): 69 to 120 s each on 8 vCPUs (AMD EPYC).", "potentials and band edges of a bulk crystal in our DFT code, in r²SCAN+rVV10 (6 atoms): 7 s on 16 vCPUs (AMD EPYC).", "r²SCAN+rVV10 relaxation of a slab in our DFT code (74 atoms): 339 s on 16 vCPUs (AMD EPYC).", "r²SCAN+rVV10 relaxation of a slab in our DFT code (32 atoms): 167 s on 8 vCPUs (AMD EPYC).", "energies of bare slabs, with their faces cut and relaxed, in the learned potential PET-MAD with D3 (32 atoms): 17 s on 4 vCPUs (AMD EPYC).", "HSE06 band edges of AgCuS, at listed points and over the zone, in our DFT code (6 atoms): 13 s on 16 vCPUs (AMD EPYC)."]}